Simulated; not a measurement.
{"formula": "Na3YF7", "space_group": "Cm", "property": "Bader charges", "method": {"name": "r²SCAN, with Bader's analysis of the density", "program": "our DFT code", "known_error": "In our tests on over 100 crystals, our DFT code's and VASP's mean charges of an element differed by 0.01 e in the median, and by about 0.3 e at most, in perchlorates, where our DFT code's match a calculation with all the electrons."}, "notes": ["Sites are numbered by element in the order of the structure's list, and are given only where an element's atoms differ by 0.05 e or more.", "A Bader charge is not an oxidation state: in a salt it's usually smaller, and in an alloy it also counts how the atoms share the space.", "Our own script averages the atoms' charges, and gives any maximum of the density on a bond between two like atoms of a non-metal or metalloid to those atoms.", "Electrons between the atoms, as in an electride, count as an atom's unless the density has a maximum there.", "The remaining notes are on the crystal's structure and ground state.", "r²SCAN can give a metal moments that are too large, or that the real one lacks, and can choose the wrong order."], "caution": "The crystal's structure or ground state is in some doubt; see the notes after the results.", "structure": {"cell": {"a": 8.12, "b": 7.847, "c": 6.205, "beta": 130.63}, "sites": [["Na", "2a", 0, 0, 0], ["Na", "4b", 0.0036, 0.278, 0.5675], ["Y", "2a", 0.5662, 0, 1.128], ["F", "2a", -0.0997, 0, 0.5261], ["F", "2a", 0.363, 0, 0.2388], ["F", "2a", 0.6762, 0, 0.8888], ["F", "4b", 0.1191, 0.2327, 0.3015], ["F", "4b", 0.3659, 0.2115, 0.8109]], "relaxed_in": "r²SCAN", "starting_structure": "a guess, made by putting other elements into another crystal's structure, and relaxing or resizing it with learned potentials"}, "values": {"mean_charges_e": {"Na": 0.91, "Y": 2.37, "F": -0.73}, "charges_of_unlike_sites_e": {"F1": -0.83, "F2": -0.84, "F3": -0.84, "F4": -0.64, "F5": -0.65}, "mean_basin_volumes_Å3": {"Na": 8.2, "Y": 12.2, "F": 16.1}}, "ground_state": {"method": "r²SCAN", "program": "our DFT code", "energy_above_hull_meV_per_atom": 74, "magnetic_order": "ferromagnetic", "kind_of_order_is_decided_in_this_method": false}, "notes_on_the_results": {"notes": ["The remaining notes are on the crystal's structure and ground state.", "The crystal's relaxation moved far from the starting structure.", "The magnetic order is undecided, since the lowest states are too close to rank with confidence.", "The crystal's carriers and moments are those of holes in its anions' p bands. A functional without exact exchange spreads such holes too far, and so can a hybrid on the same symmetric structure. A real crystal would probably trap them, on single anions or in bonds between two, and not be a magnetic metal."]}, "run_times": {"this_property": ["Our DFT code, r²SCAN single point with Bader charges (11 atoms, 588 k-points, spin-polarised): 47 s on 16 vCPUs (Intel Xeon)."]}}